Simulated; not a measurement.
{"property": "energy of slip along a plane", "host": "CuPd", "host_structure": "B2", "slip": "slip by 1/2[1 -1 1] on (1 1 0)", "series": ["The slip by 1/2[1 -1 1] on (1 1 0) in B2 crystals", "Slip in B2 CuPd"], "definition": "It's the generalised stacking-fault energy: the excess over the perfect crystal, for each unit of area, as the crystal above a plane slips on that below. Its highest value is the unstable fault energy, and isn't a dislocation's Peierls barrier. On the straight path the atoms and the cell relax only along the normal. On the free path they also relax sideways, at right angles to the vector. No atom relaxes along the vector, and the plane keeps its smallest cell, so a lower route may exist.", "method": "r²SCAN, with plane waves and PAW, in a leaning periodic cell of 20 atoms with no vacuum, and one slip plane in its 21 Å. The learned potential PET-MAD mapped 99 shifts, up to 0.9 Å to either side of the straight path. Its lowest route gave the free path's starts. The plane waves faded out smoothly about a cutoff of 450 eV, with Gaussian smearing of 0.2 eV, and energies are taken to zero width. It was relaxed on 11×8×2 k-points, and its energy is on 19×13×2. The DFT code's search for lower electronic states ran on each final structure, and included magnetic ones. PBEsol, RPBE and LDA repeated the highest points and the end as single points on r²SCAN's structures, at 360, 360 and 360 eV. The structures were scaled by 0.994 for PBEsol, 1.022 for RPBE and 0.983 for LDA, which brings the pure host to that functional's own volume. There is no spin–orbit coupling, and no vibration or temperature. Neighbours are listed out to 3.15 Å, or to 1.22 times the nearest one's distance if that is more.", "known_errors": "The energy of slip hasn't been checked against measurements. Cells half as long again moved six curves' tops by 0.3% on average. A search on a wider grid, with about four times the points, found no lower unbroken path for any of 20 curves drawn at random.", "geometry_r2SCAN": {"vector_in_the_printed_cells_ang": [-1.49, -2.107, 0.0], "its_length_ang": 2.581, "gap_between_the_atomic_planes_ang": 2.107}, "straight_path": {"highest_energy_mJ_per_m2": {"r2SCAN": 454, "PBEsol": 484, "RPBE": 388, "LDA": 503}, "agreement": "The methods agree on the sign. They span 115, or 25% of their mean size.", "its_share_of_the_vector": 0.54, "steepest_slope_r2SCAN_GPa": 5.26, "curve_r2SCAN": {"share_of_the_vector": [0.1, 0.2, 0.3, 0.4, 0.5, 0.54, 0.6, 0.7, 0.8, 0.9, 1.0], "energy_mJ_per_m2": [57.7, 184, 310, 403, 450, 454, 446, 394, 303, 206, 162], "restoring_stress_GPa": [4.07, 5.26, 4.45, 2.85, 0.95, 0.16, -1.0, -2.75, -3.78, -3.01, 0.0], "expansion_along_the_normal_ang": [0.02, 0.06, 0.1, 0.12, 0.13, 0.13, 0.12, 0.1, 0.07, 0.03, 0.01], "shortest_distance_across_the_plane_ang": ["Pd–Cu 2.52", "Cu–Pd 2.50", "Pd–Cu 2.51", "Cu–Cu 2.54", "Cu–Cu 2.49", "Cu–Cu 2.47", "Cu–Cu 2.44", "Cu–Cu 2.41", "Cu–Cu 2.39", "Cu–Cu 2.40", "Cu–Cu 2.46"]}, "at_the_highest_point_r2SCAN": {"on_the_coarser_mesh_mJ_per_m2": 456, "nearest_inequivalent_atoms": [{"element": "Cu", "height_ang": -3.2, "neighbours_ang": "4 Pd at 2.566, 4 Pd at 2.581, 2 Cu at 2.941, 2 Cu at 2.980, 2 Cu at 3.045", "bader_charge_e": 0.26}, {"element": "Pd", "height_ang": -3.14, "neighbours_ang": "4 Cu at 2.581, 2 Cu at 2.586, 2 Cu at 2.604, 2 Pd at 2.922, 2 Pd at 2.980, 2 Pd at 3.013", "bader_charge_e": -0.25}, {"element": "Pd", "height_ang": -1.12, "neighbours_ang": "2 Cu at 2.564, 4 Cu at 2.583, 1 Cu at 2.598, 1 Pd at 2.661, 2 Pd at 2.922, 2 Pd at 2.980", "bader_charge_e": -0.24}, {"element": "Cu", "height_ang": -1.01, "neighbours_ang": "1 Cu at 2.468, 4 Pd at 2.583, 1 Pd at 2.598, 2 Pd at 2.604, 2 Cu at 2.980, 2 Cu at 3.045", "bader_charge_e": 0.23}, {"element": "Cu", "height_ang": 1.12, "neighbours_ang": "1 Cu at 2.468, 4 Pd at 2.583, 1 Pd at 2.598, 2 Pd at 2.604, 2 Cu at 2.980, 2 Cu at 3.045", "bader_charge_e": 0.23}, {"element": "Pd", "height_ang": 1.23, "neighbours_ang": "2 Cu at 2.564, 4 Cu at 2.583, 1 Cu at 2.598, 1 Pd at 2.661, 2 Pd at 2.922, 2 Pd at 2.980", "bader_charge_e": -0.24}], "cell_ang": [[2.98, 0.0, 0.0], [0.0, 4.214, 0.0], [-0.805, -1.138, 21.2]], "atoms_ang": ["Cu 0.000 2.107 1.002", "Pd 1.490 0.000 0.978", "Cu 0.000 0.000 3.079", "Pd 1.490 2.107 3.110", "Cu 0.000 2.107 5.226", "Pd 1.490 0.000 5.185", "Cu 0.000 0.000 7.277", "Pd 1.490 2.107 7.339", "Cu 0.000 2.107 9.474", "Pd 1.490 0.000 9.364", "Cu 2.175 3.076 11.596", "Pd 0.685 0.969 11.707", "Cu 2.175 0.969 13.794", "Pd 0.685 3.076 13.732", "Cu 2.175 3.076 15.845", "Pd 0.685 0.969 15.885", "Cu 2.175 0.969 17.992", "Pd 0.685 3.076 17.960", "Cu 2.175 3.076 20.069", "Pd 0.685 0.969 20.093"]}}, "free_path": {"highest_energy_mJ_per_m2": {"r2SCAN": 443, "PBEsol": 474, "RPBE": 379, "LDA": 493}, "agreement": "The methods agree on the sign. They span 114, or 25% of their mean size.", "its_share_of_the_vector": 0.5, "curve_r2SCAN": {"share_of_the_vector": [0.1, 0.2, 0.3, 0.4, 0.5, 0.6, 0.7, 0.8, 0.9, 1.0], "energy_mJ_per_m2": [24.7, 109, 260, 393, 443, 397, 284, 177, 151, 162], "restoring_stress_GPa": [1.83, 4.91, 6.23, 3.88, 0.19, -3.2, -4.78, -2.7, 0.5, -0.03], "expansion_along_the_normal_ang": [0.01, 0.03, 0.08, 0.12, 0.13, 0.11, 0.07, 0.03, 0.02, 0.02], "move_to_the_side_ang": [0.14, 0.22, 0.18, 0.06, -0.08, -0.21, -0.3, -0.31, -0.19, 0.01], "shortest_distance_across_the_plane_ang": ["Pd–Cu 2.58", "Cu–Cu 2.54", "Cu–Cu 2.48", "Cu–Cu 2.49", "Cu–Cu 2.52", "Cu–Cu 2.54", "Cu–Cu 2.54", "Cu–Cu 2.52", "Cu–Cu 2.48", "Cu–Cu 2.46"]}, "at_the_highest_point_r2SCAN": {"on_the_coarser_mesh_mJ_per_m2": 445, "nearest_inequivalent_atoms": [{"element": "Cu", "height_ang": -3.21, "neighbours_ang": "2 Pd at 2.566, 2 Pd at 2.570, 4 Pd at 2.581, 2 Cu at 2.947, 2 Cu at 2.980, 1 Cu at 3.025, 1 Cu at 3.042", "bader_charge_e": 0.26}, {"element": "Pd", "height_ang": -3.15, "neighbours_ang": "6 Cu at 2.582, 1 Cu at 2.590, 1 Cu at 2.610, 2 Pd at 2.930, 2 Pd at 2.980, 2 Pd at 3.008", "bader_charge_e": -0.25}, {"element": "Pd", "height_ang": -1.12, "neighbours_ang": "1 Cu at 2.557, 3 Cu at 2.565, 2 Cu at 2.582, 1 Cu at 2.600, 1 Pd at 2.695, 2 Pd at 2.930, 2 Pd at 2.980", "bader_charge_e": -0.24}, {"element": "Cu", "height_ang": -1.02, "neighbours_ang": "1 Cu at 2.517, 1 Pd at 2.557, 1 Pd at 2.565, 2 Pd at 2.582, 1 Pd at 2.590, 1 Pd at 2.600, 1 Pd at 2.610, 2 Cu at 2.980, 1 Cu at 3.025, 1 Cu at 3.042", "bader_charge_e": 0.24}, {"element": "Cu", "height_ang": 1.12, "neighbours_ang": "1 Cu at 2.517, 1 Pd at 2.557, 1 Pd at 2.565, 2 Pd at 2.582, 1 Pd at 2.591, 1 Pd at 2.599, 1 Pd at 2.609, 2 Cu at 2.980, 1 Cu at 3.024, 1 Cu at 3.041", "bader_charge_e": 0.24}, {"element": "Pd", "height_ang": 1.21, "neighbours_ang": "1 Cu at 2.557, 3 Cu at 2.565, 2 Cu at 2.582, 1 Cu at 2.599, 1 Pd at 2.695, 2 Pd at 2.931, 2 Pd at 2.980", "bader_charge_e": -0.24}], "cell_ang": [[2.98, 0.0, 0.0], [0.0, 4.214, 0.0], [-0.808, -1.009, 21.2]], "atoms_ang": ["Cu 0.033 2.084 1.002", "Pd 1.523 -0.023 0.980", "Cu 0.033 -0.023 3.083", "Pd 1.523 2.084 3.109", "Cu 0.032 2.084 5.223", "Pd 1.523 -0.023 5.190", "Cu 0.032 -0.022 7.283", "Pd 1.521 2.085 7.335", "Cu 0.014 2.097 9.466", "Pd 1.519 -0.021 9.372", "Cu 2.222 3.170 11.608", "Pd 0.717 1.073 11.701", "Cu 2.205 1.074 13.789", "Pd 0.716 3.181 13.738", "Cu 2.205 3.182 15.850", "Pd 0.714 1.075 15.883", "Cu 2.204 1.076 17.990", "Pd 0.714 3.183 17.964", "Cu 2.204 3.182 20.071", "Pd 0.714 1.075 20.093"]}}, "energy_at_the_straight_path's_end_mJ_per_m2": {"r2SCAN": 162, "PBEsol": 158, "RPBE": 142, "LDA": 162}, "perfect_crystal_r2SCAN": {"space_group": "Pm-3m (221)", "unstrained_cell_to_which_the_indices_refer": {"a_ang": 2.98, "b_ang": 2.98, "c_ang": 2.98, "alpha": 90.0, "beta": 90.0, "gamma": 90.0}, "bulk_modulus_at_fixed_shape_and_sites_GPa": 173, "atoms": [{"element": "Cu", "neighbours_ang": "8 Pd at 2.581, 6 Cu at 2.980", "bader_charge_e": 0.25}, {"element": "Pd", "neighbours_ang": "8 Cu at 2.581, 6 Pd at 2.980", "bader_charge_e": -0.25}]}, "run_times": ["r²SCAN relaxation of the perfect crystal, in the DFT code (2 atoms): 21 s on 8 vCPUs (AMD EPYC).", "a search of paths of slip on the learned potential PET-MAD (12 atoms): 33 s on 16 vCPUs (AMD EPYC).", "r²SCAN single points of the perfect crystal, in the DFT code (20 atoms): 172 s on 8 vCPUs (Intel Xeon).", "r²SCAN relaxations and single points along a slip, in the DFT code, 4 runs (20 atoms): 487 to 5,866 s each on 16 vCPUs (AMD EPYC 9755, Intel Xeon 6975P-C).", "PBEsol search for the perfect crystal's volume, in the DFT code (2 atoms): 13 s on 8 vCPUs (AMD EPYC 9755).", "PBEsol single points on r²SCAN's structures, in the DFT code (20 atoms): 475 s on 16 vCPUs (AMD EPYC 9755).", "RPBE search for the perfect crystal's volume, in the DFT code (2 atoms): 22 s on 8 vCPUs (AMD EPYC 9755).", "RPBE single points on r²SCAN's structures, in the DFT code (20 atoms): 444 s on 16 vCPUs (Intel Xeon 6975P-C).", "LDA search for the perfect crystal's volume, in the DFT code (2 atoms): 9 s on 8 vCPUs (AMD EPYC 9755).", "LDA single points on r²SCAN's structures, in the DFT code (20 atoms): 442 s on 16 vCPUs (AMD EPYC 9755)."]}